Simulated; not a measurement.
{"material": "Fm-3m ThP(100) on Pnma LaInO₃(001)", "family": "metals on semiconductors and insulators", "design": {"substrate": "LaInO3", "film": "ThP", "fit": 1}, "method": "One abrupt interface between two stoichiometric slabs in vacuum, at 0 K, with the film strained to the substrate. Each crystal was relaxed beforehand in r²SCAN+rVV10 in VASP. The learned potential PET-MAD ranked its faces and endings, and with D3 chose the arrangement, and but for a ferromagnet set the film's thinning and inner displacements and each slab's far face, which DFT holds as they are. r²SCAN+rVV10 in our DFT code (PAW, 480 eV, dipole correction) relaxed up to 6 Å on each side of the interface, and the same atoms of each slab alone, for up to three pairs of endings. The values are those of the pair with the highest work of separation less what its two cuts cost in the potential. Band edges are those of the unstrained bulk crystals in HSE06, plus any spin–orbit shift from r²SCAN in VASP, lined up by the atoms' potentials in each slab's middle, and followed to the interface along any field there.", "check_against_measurements": {"summary": "The barriers were compared with published measurements on 249 pairs, whatever face was measured and with a pair's two barriers related by its measured gap, and were 0.45 eV off for electrons and 0.53 for holes (root mean square), with the largest misses on wide gaps. Their differences between two substrates under one metal beat predicting none, though for electrons only narrowly without the gaps of over 5 eV, but those between two metals on one substrate didn't: they were 0.44 eV off against 0.38, though 70% of those measured at 0.2 eV or more had the right sign. The works were compared with those of 62 pairs, mostly from liquid drops on ceramics or glass and then raised by 28% (the median by which the solid metals' calculated surface energies exceed their liquids' measured surface tensions), and were 0.76 J/m² too high on average, most of all on nitrides, SiC and diamond, and their differences were worse than predicting none (1.04 against 0.54 J/m²). The dipole is unchecked. Where two metals' barriers were calculated to differ by 0.65 eV or more, the measured difference was typically a third of that, so a ranking of metals is the calculation's, and may not hold in real contacts. The 25 electron barriers that were calculated at 0.6 eV or less, with 1.5 eV or more for holes, were 0.5 eV too low on average. About a fifth of the library was added after this comparison: most of its magnets, ordered alloys and semimetals, every crystal of over 24 atoms, and those with Pr, Nd or a noble gas. Eleven electron barriers with those metals, seven of them Cr's, were then 0.77 eV off, or 0.43 without Cr on BN, which was 2.2 eV too low. Three more were stopped unfinished.", "properties": {"electron barrier": {"bar": "missed, with an error in a change of substrate of 0.63 eV, against a bar of 0.40 and 1.31 for predicting no change", "least_change_taken_as_resolved": "0.65 eV"}, "hole barrier": {"bar": "missed, with an error in a change of substrate of 0.80 eV, against a bar of 0.40 and 1.71 for predicting no change", "least_change_taken_as_resolved": "0.8 eV"}}, "failed": {"a barrier's change between two metals on one substrate": "an error of 0.44 eV, against a bar of 0.40 and 0.38 for predicting no change", "work of separation": "an error in a change of 1.04 J/m², against a bar of 0.45 and 0.54 for predicting no change"}}, "known_limit": "Against measurements of liquid metals on crystals with a gap, this method's works of separation did worse than predicting no change. They are those of ideal, clean faces, and can be many times the measured ones, above all on diamond, SiC and nitrides.", "warnings": ["Nothing tests whether the two crystals would react, or whether this interface could be grown. Other faces, endings or oxygen contents can give very different values."], "caution": "Some of these results are doubtful; see the notes after them.", "substrate": {"formula": "LaInO3", "space_group": "Pnma", "lattice_lengths_A": [5.941, 8.227, 5.723], "face": "(001)", "cells_in_the_ending": 1, "outer_planes_before_relaxing": "O₂, O at 0.5 Å, La₂In₂ at 1.1 Å, O at 1.8 Å", "hse06_gap_eV": 4.35, "spin_orbit_coupling_included": true, "bare_ionisation_energy_eV": 6.54, "bare_electron_affinity_eV": 2.19}, "film": {"formula": "ThP", "space_group": "Fm-3m", "lattice_lengths_A": [5.854, 5.854, 5.854], "face": "(100)", "cells_in_the_ending": 1, "outer_planes_before_relaxing": "ThP, ThP at 2.9 Å", "bare_work_function_eV": 2.92}, "fit": "6 cells of ThP(100) on 2 of LaInO₃(001), with [011] along [010], in 97.7 Å² and 188 atoms; the film is strained by −0.6% and −4.3% in the plane and +0.7% along its normal", "values": {"electron_barrier_eV": 0.88, "hole_barrier_eV": 3.47, "work_of_separation_J_per_m2": 2.32, "shortest_distance_across_A": 2.17, "interface_dipole_eV": -0.15}, "standard_errors": {}, "definitions": {"electron_barrier_eV": "The substrate's conduction edge less the Fermi level.", "hole_barrier_eV": "The Fermi level less the substrate's valence edge.", "work_of_separation_J_per_m2": "The energy to part the interface into two relaxed slabs, with the film still strained.", "shortest_distance_across_A": "The shortest distance between an atom of the substrate and one of the film.", "interface_dipole_eV": "How far joining raises the film's levels against the substrate's, from where a common vacuum level puts them."}, "search": ["the learned potential PET-MAD, with D3's dispersion, relaxed 32 placings, and has a work of separation of 2.24 J/m² for this one", "LaInO₃ ends, before relaxing and in one cell of its face, in O₂, O at 0.5 Å, La₂In₂ at 1.1 Å, O at 1.8 Å", "ThP ends, before relaxing and in one cell of its face, in ThP, ThP at 2.9 Å"], "other_endings": [], "bonding": "shortest distance across 2.17 Å (Th–O, the film's atom first); contacts within 1.17 times their covalent radii and 0.7 Å of both atoms' shortest: Th–O 8.2 per nm² at 2.17–2.93 Å, Th–In 1.0 per nm² at 3.34 Å, P–La 1.0 per nm² at 3.57 Å", "structure": {"cell_A": [[0.0, 8.227, 0.0], [-11.881, 0.0, 0.0], [0.0, 0.0, 44.8]], "symbols": "O O O La In In La O O O O O O La In In La O O O O O O La In In La O O O O O O La In In La O O O O O O La In In La O O O O O O La In In La O O O O O O La In In La O O O O O O La In In La O O O O O O La In In La O O O O O O La In In La O O O O O O La In In La O O O O O O La In In La O O O O O O La In In La O O O O O O La In In La O O O Th P Th P Th P Th P Th P Th P Th P Th P Th P Th P Th P Th P Th P Th P Th P Th P Th P Th P Th P Th P Th P Th P Th P Th P", "substrate_atoms": 140, "positions_from_the_learned_potential_A": [[-3.94, 3.94, 7.21], [-3.94, 0.19, 7.22], [-5.72, 6.17, 7.67], [-2.86, 2.07, 8.0], [-5.83, 8.22, 8.12], [-5.83, 4.13, 8.12], [-3.3, 6.18, 7.97], [-0.37, 2.06, 8.39], [-1.77, 4.57, 9.13], [-1.76, 7.76, 9.14], [-4.84, 4.47, 9.98], [-4.83, 7.86, 9.98], [-3.26, 2.06, 10.27], [-0.33, 6.17, 10.79], [-2.95, 8.22, 10.92], [-2.95, 4.12, 10.92], [-5.61, 2.06, 11.03], [-2.69, 6.17, 11.56], [-1.2, 3.59, 12.06], [-1.2, 0.53, 12.06], [-4.15, 3.62, 12.66], [-4.15, 0.5, 12.66], [-5.67, 6.17, 13.13], [-2.65, 2.06, 13.69], [-5.94, 0.0, 13.78], [-5.94, 4.11, 13.78], [-3.29, 6.17, 13.87], [-0.27, 2.06, 14.44], [-1.79, 4.61, 14.9], [-1.79, 7.73, 14.9], [-4.76, 4.61, 15.53], [-4.76, 7.73, 15.53], [-3.24, 2.06, 15.99], [-0.32, 6.17, 16.56], [-2.97, 0.0, 16.65], [-2.97, 4.11, 16.65], [-5.62, 2.06, 16.74], [-2.7, 6.17, 17.3], [-1.18, 3.62, 17.77], [-1.18, 0.5, 17.77], [-4.15, 3.62, 18.39], [-4.15, 0.5, 18.39], [-5.67, 6.17, 18.85], [-2.65, 2.06, 19.42], [-5.94, 0.0, 19.51], [-5.94, 4.11, 19.51], [-3.29, 6.17, 19.6], [-0.27, 2.06, 20.16], [-1.79, 4.61, 20.63], [-1.79, 7.73, 20.63], [-4.77, 4.6, 21.25], [-4.76, 7.73, 21.24], [-3.23, 2.06, 21.73], [-0.34, 6.13, 22.24], [-3.0, 0.01, 22.37], [-2.98, 4.12, 22.39], [-5.67, 2.09, 22.48], [-2.75, 6.19, 23.1], [-1.22, 3.7, 23.59], [-1.3, 0.5, 23.62], [-4.28, 3.59, 24.0], [-4.32, 0.57, 24.01], [-5.95, 6.21, 24.63], [-2.8, 2.06, 25.19], [-6.01, 0.09, 25.34], [-5.91, 4.11, 25.41], [-3.27, 6.21, 25.43], [-0.85, 1.27, 26.35], [-2.71, 4.16, 26.51], [-1.22, 6.76, 26.41], [-9.88, 3.94, 7.21], [-9.88, 0.19, 7.22], [-11.66, 6.17, 7.67], [-8.8, 2.07, 8.0], [-11.77, 8.22, 8.12], [-11.77, 4.13, 8.12], [-9.24, 6.18, 7.97], [-6.31, 2.06, 8.39], [-7.71, 4.57, 9.13], [-7.71, 7.76, 9.14], [-10.78, 4.47, 9.98], [-10.77, 7.86, 9.98], [-9.2, 2.06, 10.27], [-6.27, 6.17, 10.79], [-8.89, 8.22, 10.92], [-8.89, 4.12, 10.92], [-11.55, 2.06, 11.03], [-8.63, 6.17, 11.56], [-7.14, 3.59, 12.06], [-7.14, 0.53, 12.06], [-10.09, 3.62, 12.66], [-10.09, 0.5, 12.66], [-11.61, 6.17, 13.13], [-8.59, 2.06, 13.69], [0.0, 0.0, 13.78], [0.0, 4.11, 13.78], [-9.23, 6.17, 13.87], [-6.21, 2.06, 14.44], [-7.73, 4.61, 14.9], [-7.73, 7.73, 14.9], [-10.7, 4.61, 15.53], [-10.7, 7.73, 15.53], [-9.18, 2.06, 15.99], [-6.26, 6.17, 16.56], [-8.91, 0.0, 16.65], [-8.91, 4.11, 16.65], [-11.56, 2.06, 16.74], [-8.64, 6.17, 17.3], [-7.12, 3.62, 17.77], [-7.12, 0.5, 17.77], [-10.09, 3.62, 18.39], [-10.09, 0.5, 18.39], [-11.61, 6.17, 18.85], [-8.59, 2.06, 19.42], [0.0, 0.0, 19.51], [0.0, 4.11, 19.51], [-9.23, 6.17, 19.6], [-6.21, 2.06, 20.16], [-7.73, 4.61, 20.63], [-7.73, 7.73, 20.63], [-10.72, 4.61, 21.25], [-10.72, 7.67, 21.23], [-9.2, 2.07, 21.68], [-6.23, 6.18, 22.26], [-8.98, 0.03, 22.32], [-8.92, 4.11, 22.34], [-11.66, 2.13, 22.47], [-8.58, 6.18, 22.92], [-7.25, 3.59, 23.68], [-7.33, 0.57, 23.62], [-10.19, 3.52, 23.96], [-10.29, 0.7, 23.96], [-11.09, 6.2, 24.41], [-8.76, 2.09, 25.11], [-11.82, 8.02, 25.13], [-11.7, 4.28, 25.32], [-8.77, 6.22, 25.21], [-3.54, 0.08, 26.79], [-8.87, 4.23, 26.44], [-9.35, 8.2, 26.45], [-7.12, 2.13, 37.38], [-9.1, 0.08, 37.59], [-9.1, 0.08, 34.56], [-7.12, 2.14, 34.57], [-7.12, 2.13, 31.65], [-9.11, 0.08, 31.59], [-9.13, 0.08, 28.59], [-7.1, 2.11, 28.68], [-3.16, 2.13, 37.38], [-5.14, 0.08, 37.59], [-5.14, 0.08, 34.56], [-3.16, 2.14, 34.57], [-3.14, 2.13, 31.71], [-5.13, 0.08, 31.53], [-5.01, 0.1, 28.47], [-3.12, 2.19, 28.9], [-11.08, 2.13, 37.38], [-1.18, 0.08, 37.59], [-1.18, 0.08, 34.56], [-11.08, 2.14, 34.57], [-11.1, 2.14, 31.64], [-1.17, 0.08, 31.55], [-1.3, 0.05, 28.13], [-11.08, 2.17, 28.76], [-7.12, 6.25, 37.38], [-9.1, 4.19, 37.59], [-9.1, 4.19, 34.56], [-7.12, 6.25, 34.57], [-7.12, 6.26, 31.64], [-9.1, 4.2, 31.59], [-9.08, 4.19, 28.57], [-7.07, 6.27, 28.64], [-3.16, 6.25, 37.38], [-5.14, 4.19, 37.59], [-5.14, 4.19, 34.56], [-3.16, 6.25, 34.57], [-3.15, 6.26, 31.72], [-5.14, 4.19, 31.58], [-5.11, 4.16, 28.68], [-3.2, 6.19, 28.91], [-11.08, 6.25, 37.38], [-1.18, 4.19, 37.59], [-1.18, 4.19, 34.56], [-11.08, 6.25, 34.57], [-11.09, 6.25, 31.65], [-1.18, 4.2, 31.54], [-1.27, 4.26, 28.15], [-11.08, 6.24, 28.76]], "relaxed_positions_A": [[-3.94, 3.94, 7.21], [-3.94, 0.19, 7.22], [-5.72, 6.17, 7.67], [-2.86, 2.07, 8.0], [-5.83, 8.22, 8.12], [-5.83, 4.13, 8.12], [-3.3, 6.18, 7.97], [-0.37, 2.06, 8.39], [-1.77, 4.57, 9.13], [-1.76, 7.76, 9.14], [-4.84, 4.47, 9.98], [-4.83, 7.86, 9.98], [-3.26, 2.06, 10.27], [-0.33, 6.17, 10.79], [-2.95, 8.22, 10.92], [-2.95, 4.12, 10.92], [-5.61, 2.06, 11.03], [-2.69, 6.17, 11.56], [-1.2, 3.59, 12.06], [-1.2, 0.53, 12.06], [-4.15, 3.62, 12.66], [-4.15, 0.5, 12.66], [-5.67, 6.17, 13.13], [-2.65, 2.06, 13.69], [-5.94, 0.0, 13.78], [-5.94, 4.11, 13.78], [-3.29, 6.17, 13.87], [-0.27, 2.06, 14.44], [-1.79, 4.61, 14.9], [-1.79, 7.73, 14.9], [-4.76, 4.61, 15.53], [-4.76, 7.73, 15.53], [-3.24, 2.06, 15.99], [-0.32, 6.17, 16.56], [-2.97, 0.0, 16.65], [-2.97, 4.11, 16.65], [-5.62, 2.06, 16.74], [-2.7, 6.17, 17.3], [-1.18, 3.62, 17.77], [-1.18, 0.5, 17.77], [-4.15, 3.62, 18.39], [-4.15, 0.5, 18.39], [-5.67, 6.17, 18.85], [-2.65, 2.06, 19.42], [-5.94, 0.0, 19.51], [-5.94, 4.11, 19.51], [-3.29, 6.17, 19.6], [-0.27, 2.06, 20.16], [-1.79, 4.61, 20.63], [-1.79, 7.73, 20.63], [-4.77, 4.6, 21.25], [-4.76, 7.73, 21.24], [-3.21, 2.06, 21.72], [-0.32, 6.16, 22.26], [-2.99, 0.01, 22.38], [-2.97, 4.12, 22.39], [-5.67, 2.09, 22.47], [-2.73, 6.18, 23.09], [-1.25, 3.67, 23.63], [-1.26, 0.44, 23.6], [-4.29, 3.6, 24.0], [-4.32, 0.58, 24.0], [-5.9, 6.21, 24.67], [-2.79, 2.07, 25.2], [-5.99, 0.08, 25.31], [-5.91, 4.11, 25.37], [-3.21, 6.2, 25.42], [-0.85, 1.27, 26.34], [-2.89, 4.17, 26.64], [-1.2, 6.75, 26.42], [-9.88, 3.94, 7.21], [-9.88, 0.19, 7.22], [-11.66, 6.17, 7.67], [-8.8, 2.07, 8.0], [-11.77, 8.22, 8.12], [-11.77, 4.13, 8.12], [-9.24, 6.18, 7.97], [-6.31, 2.06, 8.39], [-7.71, 4.57, 9.13], [-7.71, 7.76, 9.14], [-10.78, 4.47, 9.98], [-10.77, 7.86, 9.98], [-9.2, 2.06, 10.27], [-6.27, 6.17, 10.79], [-8.89, 8.22, 10.92], [-8.89, 4.12, 10.92], [-11.55, 2.06, 11.03], [-8.63, 6.17, 11.56], [-7.14, 3.59, 12.06], [-7.14, 0.53, 12.06], [-10.09, 3.62, 12.66], [-10.09, 0.5, 12.66], [-11.61, 6.17, 13.13], [-8.59, 2.06, 13.69], [0.0, 0.0, 13.78], [0.0, 4.11, 13.78], [-9.23, 6.17, 13.87], [-6.21, 2.06, 14.44], [-7.73, 4.61, 14.9], [-7.73, 7.73, 14.9], [-10.7, 4.61, 15.53], [-10.7, 7.73, 15.53], [-9.18, 2.06, 15.99], [-6.26, 6.17, 16.56], [-8.91, 0.0, 16.65], [-8.91, 4.11, 16.65], [-11.56, 2.06, 16.74], [-8.64, 6.17, 17.3], [-7.12, 3.62, 17.77], [-7.12, 0.5, 17.77], [-10.09, 3.62, 18.39], [-10.09, 0.5, 18.39], [-11.61, 6.17, 18.85], [-8.59, 2.06, 19.42], [0.0, 0.0, 19.51], [0.0, 4.11, 19.51], [-9.23, 6.17, 19.6], [-6.21, 2.06, 20.16], [-7.73, 4.61, 20.63], [-7.73, 7.73, 20.63], [-10.72, 4.62, 21.24], [-10.71, 7.69, 21.23], [-9.19, 2.07, 21.67], [-6.21, 6.18, 22.28], [-8.96, 0.04, 22.32], [-8.93, 4.1, 22.35], [-11.67, 2.11, 22.48], [-8.57, 6.18, 22.93], [-7.24, 3.6, 23.68], [-7.3, 0.56, 23.6], [-10.21, 3.51, 23.96], [-10.28, 0.7, 23.93], [-11.09, 6.19, 24.43], [-8.75, 2.08, 25.11], [-11.76, 8.03, 25.17], [-11.72, 4.27, 25.34], [-8.79, 6.21, 25.22], [-3.57, 0.06, 26.73], [-8.88, 4.21, 26.42], [-9.42, 8.19, 26.43], [-7.13, 2.13, 37.43], [-9.11, 0.07, 37.64], [-9.12, 0.08, 34.62], [-7.14, 2.13, 34.63], [-7.13, 2.13, 31.71], [-9.12, 0.07, 31.62], [-9.15, 0.07, 28.59], [-7.11, 2.12, 28.76], [-3.17, 2.13, 37.43], [-5.15, 0.07, 37.64], [-5.16, 0.08, 34.62], [-3.18, 2.13, 34.63], [-3.17, 2.13, 31.76], [-5.16, 0.08, 31.56], [-5.04, 0.11, 28.43], [-3.13, 2.15, 28.97], [-11.09, 2.13, 37.43], [-1.19, 0.07, 37.64], [-1.2, 0.08, 34.62], [-11.1, 2.13, 34.63], [-11.12, 2.14, 31.69], [-1.2, 0.07, 31.6], [-1.31, 0.04, 28.14], [-11.12, 2.15, 28.84], [-7.13, 6.24, 37.43], [-9.11, 4.18, 37.64], [-9.12, 4.19, 34.62], [-7.14, 6.24, 34.63], [-7.13, 6.25, 31.7], [-9.11, 4.19, 31.62], [-9.12, 4.18, 28.57], [-7.08, 6.25, 28.69], [-3.17, 6.24, 37.43], [-5.15, 4.18, 37.64], [-5.16, 4.19, 34.62], [-3.18, 6.24, 34.63], [-3.17, 6.25, 31.77], [-5.16, 4.19, 31.57], [-5.07, 4.16, 28.6], [-3.22, 6.22, 28.99], [-11.09, 6.24, 37.43], [-1.19, 4.18, 37.64], [-1.2, 4.19, 34.62], [-11.1, 6.24, 34.63], [-11.12, 6.24, 31.7], [-1.2, 4.19, 31.58], [-1.29, 4.24, 28.21], [-11.11, 6.23, 28.84]], "largest_force_eV_per_A": 0.052}, "notes_on_the_results": {"warnings": ["The slab of LaInO₃ carries a field, by which its levels are put 0.12 eV lower at the interface than in its middle. The values are less sure for that.", "The interface has rearranged, moving an atom of O in LaInO₃ by 3.4 Å. The work includes that, and another search could end elsewhere."]}, "run_times": ["structure search with the learned potential PET-MAD and D3 (188 atoms): 555 s on 16 vCPUs (AMD EPYC).", "r²SCAN+rVV10 potentials and edges of a bulk crystal in our DFT code (20 atoms): 13 s on 16 vCPUs (AMD EPYC).", "HSE06 band edges of a bulk crystal in our DFT code (20 atoms): 16 s on 60 vCPUs (AMD EPYC).", "r²SCAN+rVV10 relaxation of a slab in our DFT code, 3 runs (48 to 188 atoms): 36 to 485 s each on 16 vCPUs (AMD EPYC, Intel Xeon).", "r²SCAN+rVV10 single point of a slab in our DFT code (188 atoms): 211 s on 60 vCPUs (AMD EPYC).", "r²SCAN+rVV10 single point of a slab in our DFT code, 2 runs (48 to 140 atoms): 89 to 186 s each on 16 vCPUs (AMD EPYC, Intel Xeon)."]}